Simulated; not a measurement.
{"series": "Reactions of WO2Cl2 in the gas: exchange at W–Cl", "what_changes": "the other molecule", "about": "These values are gathered from the members' own records, and the series may have further members that aren't given here. A pair of members is compared in the methods that have both. The methods disagree on it if two put it in opposite orders, each by more than any stated margin, and it's otherwise too close to tell if one is within that margin. Signs are counted likewise. A percentage is null where the mean size is within the margin. Agreement between methods doesn't show that they're right.", "quantities": [{"quantity": "the reaction's enthalpy at 298 K, in kJ/mol", "methods_and_checks": ["Single points in def2-TZVPD in PySCF, on ωB97X-D3(BJ) structures (or in a few cases ωB97X-V's) that the learned potential OrbMol-v2 proposed, with harmonic thermal terms. Each is one reaction of free molecules in the gas, which was listed by rule, and the pair may react faster in another way. Against measurements on small molecules, ωB97M-V missed three of our five marks. Its reaction enthalpies are off by 7 kJ/mol on average (8%) in 27 cases with no transition metal, which passed, and by 20 (24%) in 14 with one, which missed. Its 16 rates of abstraction are off threefold on average, which passed. Its 12 other rates are off twentyfold, and their changes between like cases by 106%, which missed. The worst are its only two of transition metals: Ti(NMe2)4 with NH3 is ten million times too slow, for no known reason, and Fe(CO)4 with H2, which changes spin, 20,000 times too fast. Its 20 activation energies are off by 7 kJ/mol (42%), which missed. In that order CCSD(T), which lacks that Ti case, is off by 6%, 16%, elevenfold, eightfold and 21%. Four more cases have no calculated rate. Nearly all the rates are of silanes and germanes, and none is of Mo, W, Ru, Rh or Ir, nor of an exchange between centres, a silylation, an addition to an oxo or a transfer of O."], "members": [{"member": "WO2Cl2 + (CH3)2NNH2 → WO2(CH3N(CH3)NH)Cl + HCl", "ωB97M-V": -7.5, "PW6B95-D3(BJ)": -4.8, "PBE0-D3(BJ)": -3.7, "r²SCAN-D4": -0.5}, {"member": "WO2Cl2 + (CH3)3CNH2 → WO2((CH3)3CNH)Cl + HCl", "ωB97M-V": 9.1, "PW6B95-D3(BJ)": 10.9, "PBE0-D3(BJ)": 10.5, "r²SCAN-D4": 14.9}, {"member": "WO2Cl2 + Al(C2H5)3 → WO2(C2H5)Cl + Al(C2H5)2Cl", "ωB97M-V": -68.6, "PW6B95-D3(BJ)": -66.1, "PBE0-D3(BJ)": -66.3, "r²SCAN-D4": -63.6}, {"member": "WO2Cl2 + Al(CH3)3 → WO2(CH3)Cl + Al(CH3)2Cl", "note": "Its own record has doubts.", "ωB97M-V": -57.6, "PW6B95-D3(BJ)": -53.6, "PBE0-D3(BJ)": -54.1, "r²SCAN-D4": -51.2}, {"member": "WO2Cl2 + Al(N(CH3)2)3 → WO2(N(CH3)2)Cl + Al(N(CH3)2)2Cl", "note": "Its own record has doubts.", "ωB97M-V": -73.7, "PW6B95-D3(BJ)": -72.5, "PBE0-D3(BJ)": -75.7, "r²SCAN-D4": -72.4}, {"member": "WO2Cl2 + AlH(CH3)2 → WH(O)2Cl + Al(CH3)2Cl", "note": "Its own record has doubts.", "ωB97M-V": -50.0, "PW6B95-D3(BJ)": -42.3, "PBE0-D3(BJ)": -42.0, "r²SCAN-D4": -37.9}, {"member": "WO2Cl2 + AlH3 → WH(O)2Cl + AlH2Cl", "note": "Its own record has doubts.", "ωB97M-V": -40.7, "PW6B95-D3(BJ)": -33.3, "PBE0-D3(BJ)": -32.5, "r²SCAN-D4": -28.9}, {"member": "WO2Cl2 + AlI3 → WO2ClI + AlClI2", "note": "Its own record has doubts.", "ωB97M-V": -5.0, "PBE0-D3(BJ)": -3.7, "r²SCAN-D4": -5.8}, {"member": "WO2Cl2 + BBr3 → WO2BrCl + BBr2Cl", "ωB97M-V": -13.5, "PW6B95-D3(BJ)": -14.2, "PBE0-D3(BJ)": -13.5, "r²SCAN-D4": -12.8}, {"member": "WO2Cl2 + BH3 → WH(O)2Cl + BH2Cl", "ωB97M-V": 23.6, "PW6B95-D3(BJ)": 28.4, "PBE0-D3(BJ)": 27.8, "r²SCAN-D4": 35.1}, {"member": "WO2Cl2 + CH3C(O)OH → WO2(CH3C(O)O)Cl + HCl", "note": "Its own record has doubts.", "ωB97M-V": -4.4, "PW6B95-D3(BJ)": 1.5, "PBE0-D3(BJ)": 5.0, "r²SCAN-D4": -0.6}, {"member": "WO2Cl2 + CH3CH(CH3)OH → WO2(CH3CH(CH3)O)Cl + HCl", "ωB97M-V": -12.0, "PW6B95-D3(BJ)": -9.3, "PBE0-D3(BJ)": -7.4, "r²SCAN-D4": -10.1}, {"member": "WO2Cl2 + CH3CH2OH → WO2(CH3CH2O)Cl + HCl", "ωB97M-V": -7.1, "PW6B95-D3(BJ)": -3.6, "PBE0-D3(BJ)": -2.3, "r²SCAN-D4": -5.7}, {"member": "WO2Cl2 + CH3OH → WO2(CH3O)Cl + HCl", "ωB97M-V": -3.5, "PW6B95-D3(BJ)": -0.2, "PBE0-D3(BJ)": 1.6, "r²SCAN-D4": -2.1}, {"member": "WO2Cl2 + CH3SH → WO2(CH3S)Cl + HCl", "ωB97M-V": 23.3, "PW6B95-D3(BJ)": 20.2, "PBE0-D3(BJ)": 17.9, "r²SCAN-D4": 20.6}, {"member": "WO2Cl2 + Ga(CH3)3 → WO2(CH3)Cl + Ga(CH3)2Cl", "note": "Its own record has doubts.", "ωB97M-V": -35.1, "PW6B95-D3(BJ)": -32.8, "PBE0-D3(BJ)": -33.2, "r²SCAN-D4": -29.8}, {"member": "WO2Cl2 + GeH4 → WH(O)2Cl + GeH3Cl", "ωB97M-V": 56.9, "PW6B95-D3(BJ)": 63.6, "PBE0-D3(BJ)": 64.3, "r²SCAN-D4": 73.1}, {"member": "WO2Cl2 + H2O2 → WO2(OOH)Cl + HCl", "ωB97M-V": 7.3, "PW6B95-D3(BJ)": 11.7, "PBE0-D3(BJ)": 14.3, "r²SCAN-D4": 2.1}, {"member": "WO2Cl2 + HBr → WO2BrCl + HCl", "ωB97M-V": -1.3, "PW6B95-D3(BJ)": -3.1, "PBE0-D3(BJ)": -3.2, "r²SCAN-D4": -1.2}, {"member": "WO2Cl2 + HCOOH → WO2(HCOO)Cl + HCl", "note": "Its own record has doubts.", "ωB97M-V": 12.2, "PW6B95-D3(BJ)": 18.5, "PBE0-D3(BJ)": 22.4, "r²SCAN-D4": 16.4}, {"member": "WO2Cl2 + HI → WO2ClI + HCl", "note": "Its own record has doubts.", "ωB97M-V": 7.0, "PBE0-D3(BJ)": 1.9, "r²SCAN-D4": 6.0}, {"member": "WO2Cl2 + HN(CH3)2 → WO2(N(CH3)2)Cl + HCl", "ωB97M-V": 7.0, "PW6B95-D3(BJ)": 9.6, "PBE0-D3(BJ)": 8.0, "r²SCAN-D4": 10.2}, {"member": "WO2Cl2 + In(CH3)3 → WO2(CH3)Cl + In(CH3)2Cl", "note": "Its own record has doubts.", "ωB97M-V": -46.7, "PW6B95-D3(BJ)": -45.4, "PBE0-D3(BJ)": -45.7, "r²SCAN-D4": -44.0}, {"member": "WO2Cl2 + N2H4 → WO2(NH2NH)Cl + HCl", "ωB97M-V": 5.6, "PW6B95-D3(BJ)": 8.9, "PBE0-D3(BJ)": 8.9, "r²SCAN-D4": 9.6}, {"member": "WO2Cl2 + PH3 → WO2(PH2)Cl + HCl", "ωB97M-V": 80.7, "PW6B95-D3(BJ)": 80.9, "PBE0-D3(BJ)": 76.4, "r²SCAN-D4": 84.8}, {"member": "WO2Cl2 + Si2Cl6 → WO2(SiCl3)Cl + SiCl4", "ωB97M-V": 25.5, "PW6B95-D3(BJ)": 32.6, "PBE0-D3(BJ)": 36.6, "r²SCAN-D4": 40.9}, {"member": "WO2Cl2 + Si2H6 → WH(O)2Cl + SiH3SiH2Cl", "ωB97M-V": 36.6, "PW6B95-D3(BJ)": 44.8, "PBE0-D3(BJ)": 45.0, "r²SCAN-D4": 52.6}, {"member": "WO2Cl2 + Si2H6 → WO2(SiH3)Cl + SiH3Cl", "note": "Its own record has doubts.", "ωB97M-V": 20.2, "PW6B95-D3(BJ)": 28.0, "PBE0-D3(BJ)": 31.9, "r²SCAN-D4": 38.9}, {"member": "WO2Cl2 + SiF4 → WO2ClF + SiClF3", "ωB97M-V": 49.3, "PW6B95-D3(BJ)": 55.1, "PBE0-D3(BJ)": 52.5, "r²SCAN-D4": 51.2}, {"member": "WO2Cl2 + SiH(CH3)3 → WH(O)2Cl + SiCl(CH3)3", "ωB97M-V": 6.5, "PW6B95-D3(BJ)": 16.6, "PBE0-D3(BJ)": 15.5, "r²SCAN-D4": 22.0}, {"member": "WO2Cl2 + SiH2Cl2 → WH(O)2Cl + SiHCl3", "ωB97M-V": 27.6, "PW6B95-D3(BJ)": 36.6, "PBE0-D3(BJ)": 36.2, "r²SCAN-D4": 41.9}, {"member": "WO2Cl2 + SiH2Cl2 → WO2(SiHCl2)Cl + HCl", "ωB97M-V": 118.4, "PW6B95-D3(BJ)": 118.3, "PBE0-D3(BJ)": 114.1, "r²SCAN-D4": 128.8}, {"member": "WO2Cl2 + SiH2I2 → WO2ClI + SiH2ClI", "note": "Its own record has doubts.", "ωB97M-V": -8.5, "PBE0-D3(BJ)": -7.3, "r²SCAN-D4": -8.1}, {"member": "WO2Cl2 + SiH3N(CH3)2 → WO2(N(CH3)2)Cl + SiH3Cl", "ωB97M-V": -32.6, "PW6B95-D3(BJ)": -32.6, "PBE0-D3(BJ)": -34.0, "r²SCAN-D4": -32.2}, {"member": "WO2Cl2 + SiH4 → WO2(SiH3)Cl + HCl", "ωB97M-V": 113.1, "PW6B95-D3(BJ)": 114.9, "PBE0-D3(BJ)": 109.8, "r²SCAN-D4": 124.4}, {"member": "WO2Cl2 + SiHCl3 → WO2(SiCl3)Cl + HCl", "ωB97M-V": 120.5, "PW6B95-D3(BJ)": 119.7, "PBE0-D3(BJ)": 115.6, "r²SCAN-D4": 130.3}, {"member": "WO2Cl2 + Zn(C2H5)2 → WO2(C2H5)Cl + Zn(C2H5)Cl", "note": "Its own record has doubts.", "ωB97M-V": -56.1, "PW6B95-D3(BJ)": -53.8, "PBE0-D3(BJ)": -54.6, "r²SCAN-D4": -48.9}], "agreement": {"margin": 4.0, "all methods": {"on_each_member's_sign": {"agree": 29, "disagree": 1, "too_close_to_tell": 7}, "on_each_pair's_order": {"agree": 600, "disagree": 4, "too_close_to_tell": 62}}, "PBE0-D3(BJ) against ωB97M-V": {"on_each_member's_sign": {"agree": 30, "disagree": 1, "too_close_to_tell": 6}, "on_each_pair's_order": {"agree": 608, "disagree": 1, "too_close_to_tell": 57}, "mean_difference": 2.99, "mean_absolute_difference_as_percent_of_the_mean_size": 13.8, "mean_absolute_difference_in_changes_between_members_as_percent_of_their_mean_size": 10.9}, "r²SCAN-D4 against ωB97M-V": {"on_each_member's_sign": {"agree": 32, "disagree": 0, "too_close_to_tell": 5}, "on_each_pair's_order": {"agree": 610, "disagree": 1, "too_close_to_tell": 55}, "mean_difference": 5.99, "mean_absolute_difference_as_percent_of_the_mean_size": 18.9, "mean_absolute_difference_in_changes_between_members_as_percent_of_their_mean_size": 13.2}, "PW6B95-D3(BJ) against ωB97M-V": {"on_each_member's_sign": {"agree": 30, "disagree": 0, "too_close_to_tell": 4}, "on_each_pair's_order": {"agree": 522, "disagree": 0, "too_close_to_tell": 39}, "mean_difference": 3.54, "mean_absolute_difference_as_percent_of_the_mean_size": 10.6, "mean_absolute_difference_in_changes_between_members_as_percent_of_their_mean_size": 6.9}}}, {"quantity": "the enthalpy of the fastest path's highest saddle over the free reactants at 298 K, in kJ/mol", "methods_and_checks": ["Single points in def2-TZVPD in PySCF, on ωB97X-D3(BJ) structures (or in a few cases ωB97X-V's) that the learned potential OrbMol-v2 proposed, with harmonic thermal terms. Each is one reaction of free molecules in the gas, which was listed by rule, and the pair may react faster in another way. Against measurements on small molecules, ωB97M-V missed three of our five marks. Its reaction enthalpies are off by 7 kJ/mol on average (8%) in 27 cases with no transition metal, which passed, and by 20 (24%) in 14 with one, which missed. Its 16 rates of abstraction are off threefold on average, which passed. Its 12 other rates are off twentyfold, and their changes between like cases by 106%, which missed. The worst are its only two of transition metals: Ti(NMe2)4 with NH3 is ten million times too slow, for no known reason, and Fe(CO)4 with H2, which changes spin, 20,000 times too fast. Its 20 activation energies are off by 7 kJ/mol (42%), which missed. In that order CCSD(T), which lacks that Ti case, is off by 6%, 16%, elevenfold, eightfold and 21%. Four more cases have no calculated rate. Nearly all the rates are of silanes and germanes, and none is of Mo, W, Ru, Rh or Ir, nor of an exchange between centres, a silylation, an addition to an oxo or a transfer of O."], "members": [{"member": "WO2Cl2 + (CH3)2NNH2 → WO2(CH3N(CH3)NH)Cl + HCl", "ωB97M-V": 7.3, "PW6B95-D3(BJ)": 9.4, "PBE0-D3(BJ)": 1.1, "r²SCAN-D4": -0.9}, {"member": "WO2Cl2 + (CH3)3CNH2 → WO2((CH3)3CNH)Cl + HCl", "ωB97M-V": 32.1, "PW6B95-D3(BJ)": 32.0, "PBE0-D3(BJ)": 22.5, "r²SCAN-D4": 22.5}, {"member": "WO2Cl2 + AlH(CH3)2 → WH(O)2Cl + Al(CH3)2Cl", "note": "Its own record has doubts.", "ωB97M-V": -79.3, "PW6B95-D3(BJ)": -80.8, "PBE0-D3(BJ)": -78.0, "r²SCAN-D4": -71.2}, {"member": "WO2Cl2 + AlH3 → WH(O)2Cl + AlH2Cl", "note": "Its own record has doubts.", "ωB97M-V": -81.1, "PW6B95-D3(BJ)": -87.0, "PBE0-D3(BJ)": -86.5, "r²SCAN-D4": -84.9}, {"member": "WO2Cl2 + BBr3 → WO2BrCl + BBr2Cl", "ωB97M-V": 30.6, "PW6B95-D3(BJ)": 29.7, "PBE0-D3(BJ)": 27.6, "r²SCAN-D4": 34.8}, {"member": "WO2Cl2 + CH3C(O)OH → WO2(CH3C(O)O)Cl + HCl", "note": "Its own record has doubts.", "ωB97M-V": 20.4, "PW6B95-D3(BJ)": 24.2, "PBE0-D3(BJ)": 23.4, "r²SCAN-D4": 17.9}, {"member": "WO2Cl2 + CH3CH(CH3)OH → WO2(CH3CH(CH3)O)Cl + HCl", "ωB97M-V": 9.1, "PW6B95-D3(BJ)": 12.7, "PBE0-D3(BJ)": 5.2, "r²SCAN-D4": -1.7}, {"member": "WO2Cl2 + CH3CH2OH → WO2(CH3CH2O)Cl + HCl", "ωB97M-V": 12.6, "PW6B95-D3(BJ)": 16.3, "PBE0-D3(BJ)": 9.1, "r²SCAN-D4": 1.7}, {"member": "WO2Cl2 + CH3OH → WO2(CH3O)Cl + HCl", "ωB97M-V": 18.3, "PW6B95-D3(BJ)": 22.2, "PBE0-D3(BJ)": 15.2, "r²SCAN-D4": 7.3}, {"member": "WO2Cl2 + CH3SH → WO2(CH3S)Cl + HCl", "ωB97M-V": 55.7, "PW6B95-D3(BJ)": 50.5, "PBE0-D3(BJ)": 38.2, "r²SCAN-D4": 38.0}, {"member": "WO2Cl2 + GeH4 → WH(O)2Cl + GeH3Cl", "ωB97M-V": 117.3, "PW6B95-D3(BJ)": 112.6, "PBE0-D3(BJ)": 110.5, "r²SCAN-D4": 117.7}, {"member": "WO2Cl2 + H2O2 → WO2(OOH)Cl + HCl", "ωB97M-V": 35.9, "PW6B95-D3(BJ)": 40.2, "PBE0-D3(BJ)": 35.3, "r²SCAN-D4": 17.4}, {"member": "WO2Cl2 + HBr → WO2BrCl + HCl", "ωB97M-V": 54.7, "PW6B95-D3(BJ)": 49.4, "PBE0-D3(BJ)": 39.5, "r²SCAN-D4": 37.2}, {"member": "WO2Cl2 + HCOOH → WO2(HCOO)Cl + HCl", "note": "Its own record has doubts.", "ωB97M-V": 25.6, "PW6B95-D3(BJ)": 29.9, "PBE0-D3(BJ)": 31.0, "r²SCAN-D4": 25.7}, {"member": "WO2Cl2 + HI → WO2ClI + HCl", "note": "Its own record has doubts.", "ωB97M-V": 65.6, "PW6B95-D3(BJ)": 55.7, "PBE0-D3(BJ)": 46.6, "r²SCAN-D4": 46.8}, {"member": "WO2Cl2 + HN(CH3)2 → WO2(N(CH3)2)Cl + HCl", "ωB97M-V": 36.9, "PW6B95-D3(BJ)": 40.4, "PBE0-D3(BJ)": 27.5, "r²SCAN-D4": 24.4}, {"member": "WO2Cl2 + N2H4 → WO2(NH2NH)Cl + HCl", "ωB97M-V": 9.6, "PW6B95-D3(BJ)": 12.4, "PBE0-D3(BJ)": 4.0, "r²SCAN-D4": -0.8}, {"member": "WO2Cl2 + PH3 → WO2(PH2)Cl + HCl", "ωB97M-V": 121.7, "PW6B95-D3(BJ)": 114.8, "PBE0-D3(BJ)": 99.2, "r²SCAN-D4": 104.5}, {"member": "WO2Cl2 + Si2Cl6 → WO2(SiCl3)Cl + SiCl4", "ωB97M-V": 229.4, "PW6B95-D3(BJ)": 205.9, "PBE0-D3(BJ)": 220.4, "r²SCAN-D4": 229.2}, {"member": "WO2Cl2 + Si2H6 → WH(O)2Cl + SiH3SiH2Cl", "ωB97M-V": 99.6, "PW6B95-D3(BJ)": 92.7, "PBE0-D3(BJ)": 91.6, "r²SCAN-D4": 100.1}, {"member": "WO2Cl2 + SiF4 → WO2ClF + SiClF3", "ωB97M-V": 97.3, "PW6B95-D3(BJ)": 98.5, "PBE0-D3(BJ)": 102.2, "r²SCAN-D4": 97.3}, {"member": "WO2Cl2 + SiH(CH3)3 → WH(O)2Cl + SiCl(CH3)3", "ωB97M-V": 70.8, "PW6B95-D3(BJ)": 68.2, "PBE0-D3(BJ)": 64.5, "r²SCAN-D4": 72.0}, {"member": "WO2Cl2 + SiH2Cl2 → WH(O)2Cl + SiHCl3", "ωB97M-V": 104.2, "PW6B95-D3(BJ)": 96.4, "PBE0-D3(BJ)": 92.4, "r²SCAN-D4": 97.7}, {"member": "WO2Cl2 + SiH2Cl2 → WO2(SiHCl2)Cl + HCl", "ωB97M-V": 177.1, "PW6B95-D3(BJ)": 168.0, "PBE0-D3(BJ)": 154.0, "r²SCAN-D4": 161.2}, {"member": "WO2Cl2 + SiH2I2 → WO2ClI + SiH2ClI", "note": "Its own record has doubts.", "ωB97M-V": 93.9, "PW6B95-D3(BJ)": 82.3, "PBE0-D3(BJ)": 82.8, "r²SCAN-D4": 92.2}, {"member": "WO2Cl2 + SiH3N(CH3)2 → WO2(N(CH3)2)Cl + SiH3Cl", "ωB97M-V": 8.1, "PW6B95-D3(BJ)": 8.3, "PBE0-D3(BJ)": 7.2, "r²SCAN-D4": 10.5}, {"member": "WO2Cl2 + SiH4 → WO2(SiH3)Cl + HCl", "ωB97M-V": 172.3, "PW6B95-D3(BJ)": 163.9, "PBE0-D3(BJ)": 149.3, "r²SCAN-D4": 155.8}, {"member": "WO2Cl2 + SiHCl3 → WO2(SiCl3)Cl + HCl", "ωB97M-V": 186.6, "PW6B95-D3(BJ)": 175.9, "PBE0-D3(BJ)": 162.7, "r²SCAN-D4": 168.8}, {"member": "WO2Cl2 + Zn(C2H5)2 → WO2(C2H5)Cl + Zn(C2H5)Cl", "note": "Its own record has doubts.", "ωB97M-V": -2.6, "PW6B95-D3(BJ)": -8.7, "PBE0-D3(BJ)": -3.1, "r²SCAN-D4": -7.2}], "agreement": {"margin": 4.0, "all methods": {"on_each_member's_sign": {"agree": 24, "disagree": 0, "too_close_to_tell": 5}, "on_each_pair's_order": {"agree": 371, "disagree": 11, "too_close_to_tell": 24}}, "PW6B95-D3(BJ) against ωB97M-V": {"on_each_member's_sign": {"agree": 28, "disagree": 0, "too_close_to_tell": 1}, "on_each_pair's_order": {"agree": 385, "disagree": 0, "too_close_to_tell": 21}, "mean_difference": -3.23, "mean_absolute_difference_as_percent_of_the_mean_size": 7.8, "mean_absolute_difference_in_changes_between_members_as_percent_of_their_mean_size": 8.9}, "PBE0-D3(BJ) against ωB97M-V": {"on_each_member's_sign": {"agree": 26, "disagree": 0, "too_close_to_tell": 3}, "on_each_pair's_order": {"agree": 379, "disagree": 3, "too_close_to_tell": 24}, "mean_difference": -8.08, "mean_absolute_difference_as_percent_of_the_mean_size": 12.8, "mean_absolute_difference_in_changes_between_members_as_percent_of_their_mean_size": 12.0}, "r²SCAN-D4 against ωB97M-V": {"on_each_member's_sign": {"agree": 24, "disagree": 0, "too_close_to_tell": 5}, "on_each_pair's_order": {"agree": 375, "disagree": 5, "too_close_to_tell": 26}, "mean_difference": -7.44, "mean_absolute_difference_as_percent_of_the_mean_size": 12.1, "mean_absolute_difference_in_changes_between_members_as_percent_of_their_mean_size": 11.5}}}]}